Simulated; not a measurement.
{"series": "Selective deposition: each precursor on a layer of SiMe₃(NMe₂) [(dimethylamino)trimethylsilane] on methylated amorphous SiO₂ (a model of SiOCH), with 2.8 Si–CH₃ and 1.4 OH per nm²", "what_changes": "the precursor", "about": "These values are gathered from the members' own records, and the series may have further members that aren't given here. A pair of members is compared in the methods that have both. The methods disagree on it if two put it in opposite orders, each by more than any stated margin, and it's otherwise too close to tell if one is within that margin. Signs are counted likewise. A percentage is null where the mean size is within the margin. Agreement between methods doesn't show that they're right.", "quantities": [{"quantity": "the whole precursor's adsorption energy on the full layer, in eV", "methods_and_checks": ["Plane-wave PAW DFT on slabs in the DFT code. Learned potentials proposed the structures, r²SCAN+rVV10 converged them, and any other method is a single point on those. Energies have no zero-point terms. Each member has the fastest of its searched reactions, by transition-state theory at 250 °C and 10 Pa, so the sort can change along the series. A product can fall back until its by-product leaves, or until a further step uses it up, which is assumed to take a second. An H atom that splits off an arriving molecule on a metal is assumed not to return. The layer is one packing in a small periodic cell, on an ideal slab, and a missing molecule repeats in every cell. A real layer has a range of gaps, and boundaries and dirt, and can spread aside to make room. A co-reactant can also change it, as by hydrolysing a silane's remaining ligands. So these numbers don't say whether a real film grows. No barrier in a layer has been checked against a measurement. Forty cases on layers were searched again, from another seed and with twice the effort. In r²SCAN+rVV10, 76 bound states moved by 0.06 eV on average (5% of the binding), and three were lower by 0.2 to 0.9 eV. 126 reactions' tops moved by 0.15 eV (13% of their mean distance from the gas's level): 12 were lower by 0.2 to 1.3 eV, and 14 higher by 0.2 to 1.0. So the fastest rate at 250 °C moved over a hundredfold on 17 of 75 faces. Both searches share their potentials and their rules for sites, and can miss the same path. These are calculated steps on ideal slabs, and no forecast of whether or where a film grows, even where the methods agree. A rule that we built on such steps called 22 of 50 published cases of selective deposition rightly (44%), where always saying “no selectivity” gets 25."], "members": [{"member": "AlCl₃ [aluminium trichloride]", "r²SCAN+rVV10": -1.21, "rev-vdW-DF2": -1.04, "optB88-vdW": -1.21, "HSE06-D3(BJ)": -1.24, "ωB97M-V": -1.26}, {"member": "AlH₃(NMe₃) [trihydrido(trimethylamine)aluminium]", "r²SCAN+rVV10": -0.53, "rev-vdW-DF2": -0.49, "optB88-vdW": -0.7, "HSE06-D3(BJ)": -0.59, "ωB97M-V": -0.59}, {"member": "CCTBA [dicobalt hexacarbonyl tert-butylacetylene]", "r²SCAN+rVV10": -0.82, "rev-vdW-DF2": -0.64, "optB88-vdW": -1.04, "HSE06-D3(BJ)": -0.84, "ωB97M-V": -0.9}, {"member": "Co(CO)₃(NO) [tricarbonyl(nitrosyl)cobalt]", "r²SCAN+rVV10": -0.55, "rev-vdW-DF2": -0.41, "optB88-vdW": -0.73, "HSE06-D3(BJ)": -0.57, "ωB97M-V": -0.58}, {"member": "Co(iPr-amd)₂ [bis(N,N'-diisopropylacetamidinato)cobalt]", "r²SCAN+rVV10": -0.83, "rev-vdW-DF2": -0.74, "optB88-vdW": -1.22, "HSE06-D3(BJ)": -0.95, "ωB97M-V": -0.99}, {"member": "CoCp(CO)₂ [dicarbonyl(cyclopentadienyl)cobalt]", "r²SCAN+rVV10": -0.78, "rev-vdW-DF2": -0.66, "optB88-vdW": -1.0, "HSE06-D3(BJ)": -0.85, "ωB97M-V": -0.88}, {"member": "CoCp₂ [bis(cyclopentadienyl)cobalt]", "r²SCAN+rVV10": -0.59, "rev-vdW-DF2": -0.55, "optB88-vdW": -0.78, "HSE06-D3(BJ)": -0.67}, {"member": "Cu(dmap)₂ [bis(1-dimethylamino-2-propoxo)copper]", "r²SCAN+rVV10": -0.88, "rev-vdW-DF2": -0.79, "optB88-vdW": -1.21, "HSE06-D3(BJ)": -0.98, "ωB97M-V": -1.0}, {"member": "Cu(hfac)₂ [bis(hexafluoroacetylacetonato)copper]", "r²SCAN+rVV10": -1.03, "rev-vdW-DF2": -0.77, "HSE06-D3(BJ)": -0.87, "ωB97M-V": -1.08}, {"member": "Hf(NMe₂)₄ [tetrakis(dimethylamido)hafnium]", "r²SCAN+rVV10": -0.86, "rev-vdW-DF2": -0.77, "optB88-vdW": -1.16, "HSE06-D3(BJ)": -0.96, "ωB97M-V": -0.96}, {"member": "HfCl₄ [hafnium tetrachloride]", "r²SCAN+rVV10": -0.45, "rev-vdW-DF2": -0.41, "optB88-vdW": -0.62, "ωB97M-V": -0.5}, {"member": "Ir(MeCp)(chd) [(1,3-cyclohexadiene)(methylcyclopentadienyl)iridium]", "r²SCAN+rVV10": -0.67, "rev-vdW-DF2": -0.62, "optB88-vdW": -0.89, "HSE06-D3(BJ)": -0.79, "ωB97M-V": -0.76}, {"member": "Ir(acac)₃ [tris(acetylacetonato)iridium]", "r²SCAN+rVV10": -0.98, "rev-vdW-DF2": -0.89, "optB88-vdW": -1.43, "HSE06-D3(BJ)": -1.16, "ωB97M-V": -1.16}, {"member": "MoCl₅ [molybdenum pentachloride]", "r²SCAN+rVV10": -0.55, "rev-vdW-DF2": -0.48, "optB88-vdW": -0.74, "HSE06-D3(BJ)": -0.75}, {"member": "MoO₂Cl₂ [dichlorodioxomolybdenum]", "r²SCAN+rVV10": -0.47, "rev-vdW-DF2": -0.42, "HSE06-D3(BJ)": -0.66, "ωB97M-V": -0.49}, {"member": "Ni(dmap)₂ [bis(1-dimethylamino-2-propoxo)nickel]", "r²SCAN+rVV10": -0.89, "rev-vdW-DF2": -0.79, "optB88-vdW": -1.2, "HSE06-D3(BJ)": -0.97, "ωB97M-V": -1.01}, {"member": "NiCp₂ [bis(cyclopentadienyl)nickel]", "r²SCAN+rVV10": -0.58, "rev-vdW-DF2": -0.53, "optB88-vdW": -0.76, "HSE06-D3(BJ)": -0.66}, {"member": "Ru(C₆H₆)(chd) [(benzene)(1,3-cyclohexadiene)ruthenium]", "rev-vdW-DF2": -0.57, "optB88-vdW": -0.83, "HSE06-D3(BJ)": -0.74, "ωB97M-V": -0.72}, {"member": "Ru(EtCp)(dmpd) [(2,4-dimethylpentadienyl)(ethylcyclopentadienyl)ruthenium]", "r²SCAN+rVV10": -0.7, "rev-vdW-DF2": -0.62, "optB88-vdW": -0.92, "HSE06-D3(BJ)": -0.77, "ωB97M-V": -0.8}, {"member": "Ru(EtCp)₂ [bis(ethylcyclopentadienyl)ruthenium]", "r²SCAN+rVV10": -0.72, "rev-vdW-DF2": -0.67, "optB88-vdW": -0.98, "HSE06-D3(BJ)": -0.82, "ωB97M-V": -0.82}, {"member": "Ru(PhEt)(Et-chd) [(1-ethyl-1,4-cyclohexadiene)(ethylbenzene)ruthenium]", "r²SCAN+rVV10": -0.79, "rev-vdW-DF2": -0.76, "optB88-vdW": -1.1, "HSE06-D3(BJ)": -0.92, "ωB97M-V": -0.9}, {"member": "Ru(acac)₂(CO)₂ [bis(acetylacetonato)dicarbonylruthenium]", "r²SCAN+rVV10": -0.96, "rev-vdW-DF2": -0.9, "optB88-vdW": -1.3, "ωB97M-V": -1.05}, {"member": "Ru(acac)₃ [tris(acetylacetonato)ruthenium]", "r²SCAN+rVV10": -1.11, "rev-vdW-DF2": -1.03, "optB88-vdW": -1.53, "HSE06-D3(BJ)": -1.25}, {"member": "Ru(chd)(CO)₃ [tricarbonyl(1,3-cyclohexadiene)ruthenium]", "r²SCAN+rVV10": -0.65, "rev-vdW-DF2": -0.58, "optB88-vdW": -0.84, "HSE06-D3(BJ)": -0.7, "ωB97M-V": -0.7}, {"member": "Ru(cymene)(chd) [(1,3-cyclohexadiene)(p-cymene)ruthenium]", "r²SCAN+rVV10": -0.81, "rev-vdW-DF2": -0.73, "optB88-vdW": -1.12, "HSE06-D3(BJ)": -0.9, "ωB97M-V": -0.95}, {"member": "Ru(dmbd)(CO)₃ [tricarbonyl(2,3-dimethylbutadiene)ruthenium]", "r²SCAN+rVV10": -0.6, "rev-vdW-DF2": -0.47, "optB88-vdW": -0.79, "HSE06-D3(BJ)": -0.65, "ωB97M-V": -0.68}, {"member": "Ru(dmpd)₂ [bis(2,4-dimethylpentadienyl)ruthenium]", "r²SCAN+rVV10": -0.66, "rev-vdW-DF2": -0.62, "optB88-vdW": -0.9, "HSE06-D3(BJ)": -0.75, "ωB97M-V": -0.75}, {"member": "Ru(tmm)(CO)₃ [tricarbonyl(trimethylenemethane)ruthenium]", "r²SCAN+rVV10": -0.55, "rev-vdW-DF2": -0.48, "optB88-vdW": -0.74, "HSE06-D3(BJ)": -0.62, "ωB97M-V": -0.58}, {"member": "RuCpEt(CO)₂ [dicarbonyl(cyclopentadienyl)(ethyl)ruthenium]", "r²SCAN+rVV10": -0.62, "rev-vdW-DF2": -0.57, "optB88-vdW": -0.84, "HSE06-D3(BJ)": -0.7, "ωB97M-V": -0.7}, {"member": "RuCp₂ [bis(cyclopentadienyl)ruthenium]", "r²SCAN+rVV10": -0.61, "rev-vdW-DF2": -0.56, "optB88-vdW": -0.79, "HSE06-D3(BJ)": -0.71, "ωB97M-V": -0.69}, {"member": "RuO₄ [ruthenium tetroxide]", "r²SCAN+rVV10": -0.6, "rev-vdW-DF2": -0.47, "optB88-vdW": -0.7, "HSE06-D3(BJ)": -0.69, "ωB97M-V": -0.58}, {"member": "Si(NCO)₄ [tetrakis(isocyanato)silane]", "r²SCAN+rVV10": -0.77, "rev-vdW-DF2": -0.65, "optB88-vdW": -0.97, "HSE06-D3(BJ)": -0.85, "ωB97M-V": -0.82}, {"member": "Si(OH)(OtBu)₃ [tris(tert-butoxy)(hydroxy)silane]", "r²SCAN+rVV10": -0.94, "rev-vdW-DF2": -0.87, "optB88-vdW": -1.28, "HSE06-D3(BJ)": -1.0, "ωB97M-V": -1.03}, {"member": "SiH(NMe₂)₃ [tris(dimethylamino)silane]", "r²SCAN+rVV10": -0.74, "rev-vdW-DF2": -0.7, "optB88-vdW": -1.03, "HSE06-D3(BJ)": -0.84, "ωB97M-V": -0.84}, {"member": "SiH₂(NEt₂)₂ [bis(diethylamino)silane]", "r²SCAN+rVV10": -0.76, "rev-vdW-DF2": -0.72, "optB88-vdW": -1.07, "HSE06-D3(BJ)": -0.87, "ωB97M-V": -0.86}, {"member": "SiH₂I₂ [diiodosilane]", "r²SCAN+rVV10": -0.5, "rev-vdW-DF2": -0.48, "optB88-vdW": -0.72, "HSE06-D3(BJ)": -0.79, "ωB97M-V": -0.64}, {"member": "Si₂Cl₆ [hexachlorodisilane]", "r²SCAN+rVV10": -0.5, "rev-vdW-DF2": -0.46, "optB88-vdW": -0.72, "HSE06-D3(BJ)": -0.68, "ωB97M-V": -0.58}, {"member": "Ta(NMe₂)₅ [pentakis(dimethylamido)tantalum]", "r²SCAN+rVV10": -0.79, "rev-vdW-DF2": -0.69, "optB88-vdW": -1.11, "HSE06-D3(BJ)": -0.9, "ωB97M-V": -0.93}, {"member": "Ta(NtBu)(NMe₂)₃ [(tert-butylimido)tris(dimethylamido)tantalum]", "r²SCAN+rVV10": -0.93, "rev-vdW-DF2": -0.86, "optB88-vdW": -1.29, "ωB97M-V": -1.07}, {"member": "TaCl₅ [tantalum pentachloride]", "r²SCAN+rVV10": -0.52, "rev-vdW-DF2": -0.45, "optB88-vdW": -0.71, "HSE06-D3(BJ)": -0.73, "ωB97M-V": -0.59}, {"member": "TiBr₄ [titanium tetrabromide]", "r²SCAN+rVV10": -0.5, "rev-vdW-DF2": -0.46, "optB88-vdW": -0.69, "HSE06-D3(BJ)": -0.75, "ωB97M-V": -0.57}, {"member": "TiI₄ [titanium tetraiodide]", "r²SCAN+rVV10": -0.6, "rev-vdW-DF2": -0.56, "optB88-vdW": -0.83, "HSE06-D3(BJ)": -0.96, "ωB97M-V": -0.72}]}, {"quantity": "the energy of the fastest reaction's top on the full layer, from the reactants, in eV", "methods_and_checks": ["Plane-wave PAW DFT on slabs in the DFT code. Learned potentials proposed the structures, r²SCAN+rVV10 converged them, and any other method is a single point on those. Energies have no zero-point terms. Each member has the fastest of its searched reactions, by transition-state theory at 250 °C and 10 Pa, so the sort can change along the series. A product can fall back until its by-product leaves, or until a further step uses it up, which is assumed to take a second. An H atom that splits off an arriving molecule on a metal is assumed not to return. The layer is one packing in a small periodic cell, on an ideal slab, and a missing molecule repeats in every cell. A real layer has a range of gaps, and boundaries and dirt, and can spread aside to make room. A co-reactant can also change it, as by hydrolysing a silane's remaining ligands. So these numbers don't say whether a real film grows. No barrier in a layer has been checked against a measurement. Forty cases on layers were searched again, from another seed and with twice the effort. In r²SCAN+rVV10, 76 bound states moved by 0.06 eV on average (5% of the binding), and three were lower by 0.2 to 0.9 eV. 126 reactions' tops moved by 0.15 eV (13% of their mean distance from the gas's level): 12 were lower by 0.2 to 1.3 eV, and 14 higher by 0.2 to 1.0. So the fastest rate at 250 °C moved over a hundredfold on 17 of 75 faces. Both searches share their potentials and their rules for sites, and can miss the same path. These are calculated steps on ideal slabs, and no forecast of whether or where a film grows, even where the methods agree. A rule that we built on such steps called 22 of 50 published cases of selective deposition rightly (44%), where always saying “no selectivity” gets 25."], "members": [{"member": "AlCl₃ [aluminium trichloride]", "note": "O–[C₃H₉Si]* + AlCl₃ → O–AlCl₂* + [C₃H₉Si]Cl, where the inhibitor's group is in square brackets.", "r²SCAN+rVV10": 0.11, "rev-vdW-DF2": 0.21, "optB88-vdW": 0.03, "HSE06-D3(BJ)": 0.12, "ωB97M-V": 0.04}, {"member": "AlH₃(NMe₃) [trihydrido(trimethylamine)aluminium]", "note": "AlH₃(NMe₃) → AlH₃* + NMe₃. It rises to its products."}, {"member": "CCTBA [dicobalt hexacarbonyl tert-butylacetylene]", "note": "CCTBA → Co₂(CO)₅(C₆H₁₀)* + CO.", "r²SCAN+rVV10": 1.54, "rev-vdW-DF2": 1.64, "optB88-vdW": 1.17, "ωB97M-V": 1.16}, {"member": "Co(CO)₃(NO) [tricarbonyl(nitrosyl)cobalt]", "note": "Co(CO)₃(NO) → Co(CO)₂(NO)* + CO. Its top is a constrained structure, and no saddle.", "r²SCAN+rVV10": 1.05, "rev-vdW-DF2": 1.05, "optB88-vdW": 0.66, "HSE06-D3(BJ)": 0.72, "ωB97M-V": 0.5}, {"member": "Co(iPr-amd)₂ [bis(N,N'-diisopropylacetamidinato)cobalt]", "note": "O–H* + Co(iPr-amd)₂ → O–Co(iPr-amd)* + HiPr-amd. Its top is a constrained structure, and no saddle.", "r²SCAN+rVV10": -0.44, "rev-vdW-DF2": -0.21, "optB88-vdW": -0.8, "HSE06-D3(BJ)": -0.49, "ωB97M-V": -0.59}, {"member": "CoCp₂ [bis(cyclopentadienyl)cobalt]", "note": "O–H* + CoCp₂ → O–Co(C₅H₅)* + CpH.", "r²SCAN+rVV10": 1.05, "rev-vdW-DF2": 1.16, "optB88-vdW": 0.79, "HSE06-D3(BJ)": 1.05}, {"member": "Cu(dmap)₂ [bis(1-dimethylamino-2-propoxo)copper]", "note": "O–H* + Cu(dmap)₂ → O–Cu(dmap)* + Hdmap.", "rev-vdW-DF2": -0.16, "optB88-vdW": -0.6, "HSE06-D3(BJ)": -0.38, "ωB97M-V": -0.45}, {"member": "Cu(hfac)₂ [bis(hexafluoroacetylacetonato)copper]", "note": "O–H* + Cu(hfac)₂ → O–Cu(hfac)* + Hhfac. It rises to its products."}, {"member": "Hf(NMe₂)₄ [tetrakis(dimethylamido)hafnium]", "note": "O–H* + Hf(NMe₂)₄ → O–Hf(NMe₂)₃* + HNMe₂. Its top is a constrained structure, and no saddle.", "rev-vdW-DF2": -0.18, "optB88-vdW": -0.62, "HSE06-D3(BJ)": -0.38, "ωB97M-V": -0.39}, {"member": "HfCl₄ [hafnium tetrachloride]", "note": "O–H* + HfCl₄ → O–HfCl₃* + HCl.", "r²SCAN+rVV10": 0.23, "rev-vdW-DF2": 0.31, "optB88-vdW": 0.08, "HSE06-D3(BJ)": 0.14, "ωB97M-V": 0.24}, {"member": "Ir(MeCp)(chd) [(1,3-cyclohexadiene)(methylcyclopentadienyl)iridium]", "note": "O–H* + Ir(MeCp)(chd) → O–Ir(chd)* + MeCpH.", "r²SCAN+rVV10": 1.2, "rev-vdW-DF2": 1.23, "optB88-vdW": 0.78, "HSE06-D3(BJ)": 1.26, "ωB97M-V": 1.43}, {"member": "Ir(acac)₃ [tris(acetylacetonato)iridium]", "note": "O–H* + Ir(acac)₃ → O–Ir(acac)₂* + Hacac.", "r²SCAN+rVV10": 1.46, "rev-vdW-DF2": 1.58, "optB88-vdW": 1.03, "HSE06-D3(BJ)": 1.32, "ωB97M-V": 1.25}, {"member": "MoCl₅ [molybdenum pentachloride]", "note": "O–[C₃H₉Si]* + MoCl₅ → O–MoCl₄* + [C₃H₉Si]Cl, where the inhibitor's group is in square brackets.", "rev-vdW-DF2": 1.38, "optB88-vdW": 1.14}, {"member": "MoO₂Cl₂ [dichlorodioxomolybdenum]", "note": "O–H* + MoO₂Cl₂ → O–MoO₂Cl* + HCl.", "r²SCAN+rVV10": 0.64, "rev-vdW-DF2": 0.73, "optB88-vdW": 0.5, "HSE06-D3(BJ)": 0.54, "ωB97M-V": 0.7}, {"member": "Ni(dmap)₂ [bis(1-dimethylamino-2-propoxo)nickel]", "note": "O–H* + Ni(dmap)₂ → O–Ni(dmap)* + Hdmap.", "r²SCAN+rVV10": -0.14, "rev-vdW-DF2": 0.47, "optB88-vdW": 0.0, "HSE06-D3(BJ)": -0.44, "ωB97M-V": -0.39}, {"member": "NiCp₂ [bis(cyclopentadienyl)nickel]", "note": "O–H* + NiCp₂ → O–Ni(C₅H₅)* + CpH.", "r²SCAN+rVV10": 0.99, "rev-vdW-DF2": 0.77, "optB88-vdW": 0.46, "HSE06-D3(BJ)": 1.16}, {"member": "Ru(C₆H₆)(chd) [(benzene)(1,3-cyclohexadiene)ruthenium]", "note": "O–H* + Ru(C₆H₆)(chd) → O–Ru(C₆H₆)(chd·H)*.", "r²SCAN+rVV10": 1.02, "rev-vdW-DF2": 1.11, "optB88-vdW": 0.73, "HSE06-D3(BJ)": 1.11, "ωB97M-V": 1.17}, {"member": "Ru(EtCp)(dmpd) [(2,4-dimethylpentadienyl)(ethylcyclopentadienyl)ruthenium]", "note": "O–H* + Ru(EtCp)(dmpd) → O–Ru(EtCp)* + Hdmpd. Its top is a constrained structure, and no saddle.", "r²SCAN+rVV10": 1.08, "rev-vdW-DF2": 1.16, "optB88-vdW": 0.74, "HSE06-D3(BJ)": 1.07, "ωB97M-V": 1.02}, {"member": "Ru(EtCp)₂ [bis(ethylcyclopentadienyl)ruthenium]", "note": "O–H* + Ru(EtCp)₂ → O–Ru(EtCp)* + EtCpH.", "r²SCAN+rVV10": 1.79, "rev-vdW-DF2": 1.81, "optB88-vdW": 1.38, "HSE06-D3(BJ)": 1.9, "ωB97M-V": 2.01}, {"member": "Ru(PhEt)(Et-chd) [(1-ethyl-1,4-cyclohexadiene)(ethylbenzene)ruthenium]", "note": "O–H* + Ru(PhEt)(Et-chd) → O–Ru(PhEt)(Et-chd·H)*.", "rev-vdW-DF2": 1.43, "optB88-vdW": 0.89, "HSE06-D3(BJ)": 1.37, "ωB97M-V": 1.49}, {"member": "Ru(acac)₂(CO)₂ [bis(acetylacetonato)dicarbonylruthenium]", "note": "Ru(acac)₂(CO)₂ → Ru(acac)₂(CO)* + CO.", "r²SCAN+rVV10": 1.29, "rev-vdW-DF2": 1.36, "optB88-vdW": 0.83, "HSE06-D3(BJ)": 0.91, "ωB97M-V": 0.69}, {"member": "Ru(acac)₃ [tris(acetylacetonato)ruthenium]", "note": "O–H* + Ru(acac)₃ → O–Ru(acac)₂* + Hacac.", "r²SCAN+rVV10": 0.69, "rev-vdW-DF2": 0.83, "optB88-vdW": 0.2, "HSE06-D3(BJ)": 0.61}, {"member": "Ru(chd)(CO)₃ [tricarbonyl(1,3-cyclohexadiene)ruthenium]", "note": "Ru(chd)(CO)₃ → Ru(chd)(CO)₂* + CO. Its product has no bond to the surface, and may desorb.", "r²SCAN+rVV10": 1.06, "rev-vdW-DF2": 1.17, "optB88-vdW": 0.81, "HSE06-D3(BJ)": 1.04, "ωB97M-V": 0.77}, {"member": "Ru(cymene)(chd) [(1,3-cyclohexadiene)(p-cymene)ruthenium]", "note": "O–H* + Ru(cymene)(chd) → O–Ru(cymene)(chd·H)*. Its top is a constrained structure, and no saddle.", "r²SCAN+rVV10": 0.86, "rev-vdW-DF2": 0.95, "optB88-vdW": 0.46, "HSE06-D3(BJ)": 0.91, "ωB97M-V": 0.82}, {"member": "Ru(dmbd)(CO)₃ [tricarbonyl(2,3-dimethylbutadiene)ruthenium]", "note": "Ru(dmbd)(CO)₃ → Ru(dmbd)(CO)₂* + CO. Its top is a constrained structure, and no saddle. Its product has no bond to the surface, and may desorb.", "r²SCAN+rVV10": 1.28, "rev-vdW-DF2": 1.43, "optB88-vdW": 1.05, "HSE06-D3(BJ)": 1.28, "ωB97M-V": 0.99}, {"member": "Ru(dmpd)₂ [bis(2,4-dimethylpentadienyl)ruthenium]", "note": "O–H* + Ru(dmpd)₂ → O–Ru(dmpd)* + Hdmpd.", "r²SCAN+rVV10": 0.97, "rev-vdW-DF2": 1.07, "optB88-vdW": 0.58, "HSE06-D3(BJ)": 1.04, "ωB97M-V": 1.03}, {"member": "Ru(tmm)(CO)₃ [tricarbonyl(trimethylenemethane)ruthenium]", "note": "Ru(tmm)(CO)₃ → Ru(tmm)(CO)₂* + CO.", "r²SCAN+rVV10": 1.34, "rev-vdW-DF2": 1.43, "HSE06-D3(BJ)": 1.3, "ωB97M-V": 1.06}, {"member": "RuCpEt(CO)₂ [dicarbonyl(cyclopentadienyl)(ethyl)ruthenium]", "note": "O–H* + RuCpEt(CO)₂ → O–RuEt(CO)₂* + CpH.", "r²SCAN+rVV10": 1.06, "rev-vdW-DF2": 1.11, "optB88-vdW": 0.74, "HSE06-D3(BJ)": 1.08, "ωB97M-V": 1.33}, {"member": "RuCp₂ [bis(cyclopentadienyl)ruthenium]", "note": "O–H* + RuCp₂ → O–Ru(C₅H₅)* + CpH.", "r²SCAN+rVV10": 1.92, "rev-vdW-DF2": 1.93, "optB88-vdW": 1.56, "HSE06-D3(BJ)": 2.06, "ωB97M-V": 2.2}, {"member": "RuO₄ [ruthenium tetroxide]", "note": "[C₃H₈Si]H* + RuO₄ → [C₃H₈Si]ORuO₂(OH)*, where the inhibitor's group is in square brackets.", "r²SCAN+rVV10": 0.76, "rev-vdW-DF2": 0.82, "optB88-vdW": 0.72, "HSE06-D3(BJ)": 0.67, "ωB97M-V": 0.77}, {"member": "Si(NCO)₄ [tetrakis(isocyanato)silane]", "note": "O–H* + Si(NCO)₄ → O–Si(NCO)₃* + HNCO.", "r²SCAN+rVV10": 1.04, "rev-vdW-DF2": 1.11, "optB88-vdW": 0.87, "HSE06-D3(BJ)": 1.06, "ωB97M-V": 1.06}, {"member": "Si(OH)(OtBu)₃ [tris(tert-butoxy)(hydroxy)silane]", "note": "OH* + Si(OH)(OtBu)₃ → C₁₂H₂₇O₄Si* + H₂O.", "r²SCAN+rVV10": 0.89, "rev-vdW-DF2": 0.93, "optB88-vdW": 0.57, "HSE06-D3(BJ)": 0.85, "ωB97M-V": 0.84}, {"member": "SiH(NMe₂)₃ [tris(dimethylamino)silane]", "note": "O–[C₃H₉Si]* + SiH(NMe₂)₃ → O–SiH(NMe₂)₂* + [C₃H₉Si]NMe₂, where the inhibitor's group is in square brackets. Its top is a constrained structure, and no saddle.", "rev-vdW-DF2": 1.23, "optB88-vdW": 0.97, "HSE06-D3(BJ)": 1.19, "ωB97M-V": 0.91}, {"member": "SiH₂(NEt₂)₂ [bis(diethylamino)silane]", "note": "O–H* + SiH₂(NEt₂)₂ → O–SiH₂(NEt₂)* + HNEt₂.", "r²SCAN+rVV10": 0.29, "rev-vdW-DF2": 0.3, "optB88-vdW": -0.1, "HSE06-D3(BJ)": 0.22, "ωB97M-V": 0.15}, {"member": "SiH₂I₂ [diiodosilane]", "note": "O–H* + SiH₂I₂ → O–SiH₂I* + HI.", "r²SCAN+rVV10": 0.81, "rev-vdW-DF2": 0.83, "optB88-vdW": 0.65, "HSE06-D3(BJ)": 0.66, "ωB97M-V": 0.78}, {"member": "Si₂Cl₆ [hexachlorodisilane]", "note": "O–H* + Si₂Cl₆ → O–Si(SiCl₃)Cl₂* + HCl.", "r²SCAN+rVV10": 0.89, "rev-vdW-DF2": 0.92, "optB88-vdW": 0.7, "HSE06-D3(BJ)": 0.79, "ωB97M-V": 0.82}, {"member": "Ta(NMe₂)₅ [pentakis(dimethylamido)tantalum]", "note": "O–H* + Ta(NMe₂)₅ → O–Ta(NMe₂)₄* + HNMe₂.", "r²SCAN+rVV10": 0.16, "rev-vdW-DF2": 0.23, "optB88-vdW": -0.21, "HSE06-D3(BJ)": 0.11, "ωB97M-V": 0.11}, {"member": "Ta(NtBu)(NMe₂)₃ [(tert-butylimido)tris(dimethylamido)tantalum]", "note": "O–H* + Ta(NtBu)(NMe₂)₃ → O–Ta(NtBu)(NMe₂)₂* + HNMe₂.", "r²SCAN+rVV10": -0.29, "rev-vdW-DF2": -0.21, "optB88-vdW": -0.68, "HSE06-D3(BJ)": -0.4, "ωB97M-V": -0.35}, {"member": "TaCl₅ [tantalum pentachloride]", "note": "O–[C₃H₉Si]* + TaCl₅ → O–TaCl₄* + [C₃H₉Si]Cl, where the inhibitor's group is in square brackets.", "rev-vdW-DF2": 1.26, "optB88-vdW": 1.01, "HSE06-D3(BJ)": 1.16, "ωB97M-V": 0.99}, {"member": "TiBr₄ [titanium tetrabromide]", "note": "O–H* + TiBr₄ → O–TiBr₃* + HBr.", "r²SCAN+rVV10": 0.53, "rev-vdW-DF2": 0.59, "optB88-vdW": 0.35, "HSE06-D3(BJ)": 0.36, "ωB97M-V": 0.55}, {"member": "TiI₄ [titanium tetraiodide]", "note": "O–H* + TiI₄ → O–TiI₃* + HI.", "r²SCAN+rVV10": 0.5, "rev-vdW-DF2": 0.56, "optB88-vdW": 0.27, "HSE06-D3(BJ)": 0.2, "ωB97M-V": 0.45}]}]}